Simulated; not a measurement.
{"material": "Pm-3m LaSn₃(111) on R-3m RbLaO₂(0001)", "family": "metals on semiconductors and insulators", "design": {"substrate": "RbLaO2", "film": "LaSn3", "fit": 1}, "method": "One abrupt interface between two stoichiometric slabs in vacuum, at 0 K, with the film strained to the substrate. Indices are on the axes of each space group's standard setting. Each crystal was relaxed beforehand in r²SCAN+rVV10 in VASP. The learned potential PET-MAD ranked its faces and endings, and with D3 chose the arrangement, and but for magnetic metals and some other magnets set the film's thinning and inner displacements and each slab's far face, which DFT holds as they are. r²SCAN+rVV10 in our DFT code (PAW, 480 eV, dipole correction) relaxed up to 6 Å on each side of the interface, and the same atoms of each slab alone, for up to three pairs of endings. The values are those of the pair with the highest work of separation less the cost of its two cuts, which is the potential's less what the bare slabs gain in DFT. Band edges are those of the unstrained bulk crystals in HSE06, plus any spin–orbit shift from r²SCAN in VASP, lined up by the atoms' potentials in each slab's middle, and followed to the interface along any field there.", "check_against_measurements": {"summary": "The barriers were compared with published measurements on 249 pairs, whatever face was measured and with a pair's two barriers related by its measured gap, and were 0.45 eV off for electrons and 0.53 for holes (root mean square), with the largest misses on wide gaps. Their differences between two substrates under one metal beat predicting none, though for electrons only narrowly without the gaps of over 5 eV, but those between two metals on one substrate didn't: they were 0.44 eV off against 0.38, though 70% of those measured at 0.2 eV or more had the right sign. The works were compared with those of 62 pairs, mostly from liquid drops on ceramics or glass and then raised by 28% (the median by which the solid metals' calculated surface energies exceed their liquids' measured surface tensions), and were 0.76 J/m² too high on average, most of all on nitrides, SiC and diamond, and their differences were worse than predicting none (1.04 against 0.54 J/m²). The dipole is unchecked. Where two metals' barriers were calculated to differ by 0.65 eV or more, the measured difference was typically a third of that, so a ranking of metals is the calculation's, and may not hold in real contacts. The 25 electron barriers that were calculated at 0.6 eV or less, with 1.5 eV or more for holes, were 0.5 eV too low on average. About a fifth of the library was added after this comparison: most of its magnets, ordered alloys and semimetals, every crystal of over 24 atoms, and those with Pr, Nd or a noble gas. Eleven electron barriers with those metals, seven of them Cr's, were then 0.77 eV off, or 0.43 without Cr on BN, which was 2.2 eV too low. Three more were stopped unfinished.", "properties": {"electron barrier": {"bar": "missed, with an error in a change of substrate of 0.63 eV, against a bar of 0.40 and 1.31 for predicting no change", "least_change_taken_as_resolved": "0.65 eV"}, "hole barrier": {"bar": "missed, with an error in a change of substrate of 0.80 eV, against a bar of 0.40 and 1.71 for predicting no change", "least_change_taken_as_resolved": "0.8 eV"}}, "failed": {"a barrier's change between two metals on one substrate": "an error of 0.44 eV, against a bar of 0.40 and 0.38 for predicting no change", "work of separation": "an error in a change of 1.04 J/m², against a bar of 0.45 and 0.54 for predicting no change"}}, "known_limit": "Against measurements of liquid metals on crystals with a gap, this method's works of separation did worse than predicting no change. They are those of ideal, clean faces, and can be many times the measured ones, above all on diamond, SiC and nitrides. Our DFT code often warns that a k-mesh, which is shifted off Γ, lacks the crystal's symmetry. For 107 bulk crystals with that warning, the HSE06 gaps were within 0.1 eV of VASP's. Its effect on the slabs is untested.", "warnings": ["Nothing tests how far the two crystals would react in time, or whether this interface could be grown. Other faces, endings or oxygen contents can give very different values."], "caution": "Some of these results are doubtful; see the notes after them.", "substrate": {"formula": "RbLaO2", "space_group": "R-3m", "lattice_lengths_A": [3.722, 3.722, 19.47], "face": "(0001)", "cells_in_the_ending": 2, "outer_planes_before_relaxing": "Rb, O₂ at 2.1 Å", "on_the_relaxed_bare_face": "each element's outermost atom lies at a depth of 0.0 Å for Rb, 1.7 Å for O and 2.8 Å for La", "hse06_gap_eV": 4.75, "r2scan_rvv10_gap_without_spin_orbit_coupling_eV": 3.78, "spin_orbit_coupling_included": true, "bare_ionisation_energy_eV": 2.48, "bare_electron_affinity_eV": -2.27}, "film": {"formula": "LaSn3", "space_group": "Pm-3m", "lattice_lengths_A": [4.781, 4.781, 4.781], "face": "(111)", "cells_in_the_ending": 1, "outer_planes_before_relaxing": "LaSn₃, LaSn₃ at 2.8 Å", "on_the_relaxed_bare_face": "each element's outermost atom lies at a depth of 0.0 Å for Sn and 0.2 Å for La", "note": "The lattice lengths are the unstrained crystal's, and the bare levels the strained film's.", "bare_work_function_eV": 3.77}, "fit": "2 cells of LaSn₃(111) on 6 of RbLaO₂(0001), with [10-1] along [1-100], in 72.0 Å² and 112 atoms; the film is strained by −4.7% and −4.7% in the plane and +3.7% along its normal", "values": {"electron_barrier_eV": 4.03, "hole_barrier_eV": 0.71, "work_of_separation_J_per_m2": 0.27, "shortest_distance_across_A": 3.89, "interface_dipole_eV": 2.01}, "standard_errors": {}, "definitions": {"electron_barrier_eV": "The substrate's conduction edge less the Fermi level.", "hole_barrier_eV": "The Fermi level less the substrate's valence edge.", "work_of_separation_J_per_m2": "The energy to part the interface into two relaxed slabs, with the film still strained.", "shortest_distance_across_A": "The shortest distance between an atom of the substrate and one of the film.", "interface_dipole_eV": "How far joining raises the film's levels against the substrate's, from where a common vacuum level puts them."}, "search": ["the learned potential PET-MAD, with D3's dispersion, relaxed 32 placings, and has a work of separation of 0.55 J/m² for this one", "RbLaO₂(0001) is made neutral by a partly filled outer plane, and ends, before relaxing and in 2 cells of its face, in Rb, O₂ at 2.1 Å", "LaSn₃ ends, before relaxing and in one cell of its face, in LaSn₃, LaSn₃ at 2.8 Å"], "other_endings": [], "bonding": "shortest distance across 3.89 Å (La–Rb, the film's atom first); contacts within 1.17 times their covalent radii and 0.7 Å of both atoms' shortest: La–Rb 1.4 per nm² at 3.89 Å, Sn–Rb 8.3 per nm² at 3.99–4.05 Å", "structure": {"cell_A": [[-5.584, -3.224, 0.0], [5.584, -9.671, 0.0], [0.0, 0.0, 48.0]], "symbols": "Rb O O La La O O Rb Rb O O La La O O Rb Rb O O La La O O Rb Rb O O La La O O Rb Rb O O La La O O Rb Rb O O La La O O Rb Rb O O La La O O Rb Rb O O La La O O Rb Rb O O La La O O Rb La Sn Sn Sn La Sn Sn Sn La Sn Sn Sn La Sn Sn Sn La Sn Sn Sn La Sn Sn Sn La Sn Sn Sn La Sn Sn Sn La Sn Sn Sn La Sn Sn Sn", "substrate_atoms": 72, "positions_from_the_learned_potential_A": [[-0.2, -6.56, 7.01], [-1.81, -7.49, 8.97], [-0.12, -4.36, 8.78], [1.86, -5.37, 9.91], [-1.88, -5.38, 10.14], [0.04, -6.42, 11.28], [1.79, -3.26, 11.2], [0.0, -4.3, 13.25], [-1.86, -7.52, 13.25], [-1.86, -5.37, 15.31], [1.86, -5.37, 15.31], [-3.72, -6.45, 16.5], [-0.0, -6.45, 16.5], [-0.0, -4.3, 17.69], [-1.86, -7.52, 17.69], [1.86, -5.37, 19.74], [-1.86, -5.37, 19.74], [-0.04, -6.46, 21.66], [-3.67, -6.4, 21.74], [-1.87, -7.52, 23.06], [0.01, -4.29, 22.83], [1.81, -5.39, 23.96], [-1.76, -5.31, 24.12], [0.17, -6.31, 25.99], [-2.06, -3.34, 7.01], [-3.67, -4.27, 8.97], [3.61, -10.81, 8.78], [-0.0, -2.15, 9.91], [1.84, -11.83, 10.14], [-1.82, -3.2, 11.28], [-0.07, -0.04, 11.2], [-1.86, -1.07, 13.25], [-3.72, -4.3, 13.25], [-3.72, -2.15, 15.31], [0.0, -2.15, 15.31], [-5.58, -3.22, 16.5], [-1.86, -3.22, 16.5], [-1.86, -1.07, 17.69], [-3.72, -4.3, 17.69], [0.0, -2.15, 19.74], [-3.72, -2.15, 19.74], [-1.9, -3.23, 21.66], [0.05, -12.85, 21.74], [-3.74, -4.29, 23.07], [3.73, -10.73, 22.84], [-0.05, -2.18, 23.96], [1.95, -11.75, 24.14], [-1.66, -3.1, 26.01], [1.67, -9.78, 7.01], [0.05, -10.71, 8.97], [1.74, -7.59, 8.78], [3.72, -8.59, 9.91], [-0.02, -8.6, 10.14], [1.9, -9.65, 11.28], [3.66, -6.49, 11.2], [1.86, -7.52, 13.25], [-0.0, -10.75, 13.25], [0.0, -8.6, 15.31], [3.72, -8.6, 15.31], [-1.86, -9.67, 16.5], [1.86, -9.67, 16.5], [1.86, -7.52, 17.69], [-0.0, -10.75, 17.69], [3.72, -8.6, 19.74], [-0.0, -8.6, 19.74], [1.82, -9.68, 21.66], [-1.81, -9.63, 21.74], [-0.02, -10.74, 23.05], [1.87, -7.51, 22.84], [3.66, -8.63, 23.97], [0.1, -8.54, 24.13], [1.99, -9.58, 26.01], [0.18, -12.73, 40.67], [-2.61, -4.66, 40.99], [2.98, -11.14, 40.97], [0.16, -3.06, 40.96], [-3.54, -6.28, 37.95], [-0.77, -1.49, 38.06], [-0.78, -4.62, 38.07], [-3.49, -3.05, 38.06], [-1.67, -3.05, 35.23], [1.12, -11.11, 35.23], [-4.47, -4.66, 35.23], [3.91, -9.5, 35.23], [0.19, -12.71, 32.47], [-2.58, -4.61, 32.4], [3.01, -11.15, 32.44], [0.13, -3.04, 32.41], [-3.55, -6.28, 29.83], [-0.75, -1.41, 29.47], [-0.75, -4.67, 29.52], [-3.55, -3.04, 29.44], [0.18, -6.28, 40.67], [2.98, -7.89, 40.99], [-2.6, -7.92, 40.97], [0.16, -9.51, 40.96], [2.04, -9.5, 37.95], [-0.77, -7.93, 38.06], [-0.78, -11.06, 38.07], [2.1, -6.28, 38.06], [-1.67, -9.5, 35.23], [1.12, -4.66, 35.23], [1.12, -7.88, 35.23], [-1.67, -6.27, 35.23], [0.19, -6.27, 32.49], [3.01, -7.82, 32.43], [-2.59, -7.91, 32.43], [0.12, -9.49, 32.44], [2.04, -9.5, 29.91], [-0.75, -7.91, 29.49], [-0.74, -11.13, 29.37], [2.08, -6.29, 29.46]], "relaxed_positions_A": [[-0.2, -6.56, 7.01], [-1.81, -7.49, 8.97], [-0.12, -4.36, 8.78], [1.86, -5.37, 9.91], [-1.88, -5.38, 10.14], [0.04, -6.42, 11.28], [1.79, -3.26, 11.2], [0.0, -4.3, 13.25], [-1.86, -7.52, 13.25], [-1.86, -5.37, 15.31], [1.86, -5.37, 15.31], [-3.72, -6.45, 16.5], [0.0, -6.45, 16.5], [0.0, -4.3, 17.69], [-1.86, -7.52, 17.69], [1.86, -5.37, 19.74], [-1.86, -5.37, 19.74], [-0.05, -6.47, 21.73], [-3.66, -6.4, 21.82], [-1.87, -7.52, 23.11], [0.01, -4.29, 22.86], [1.79, -5.41, 24.02], [-1.75, -5.3, 24.21], [0.18, -6.34, 25.98], [-2.06, -3.34, 7.01], [-3.67, -4.27, 8.97], [3.61, -10.81, 8.78], [-0.0, -2.15, 9.91], [1.84, -11.83, 10.14], [-1.82, -3.2, 11.28], [-0.07, -0.04, 11.2], [-1.86, -1.07, 13.25], [-3.72, -4.3, 13.25], [-3.72, -2.15, 15.31], [0.0, -2.15, 15.31], [-5.58, -3.22, 16.5], [-1.86, -3.22, 16.5], [-1.86, -1.07, 17.69], [-3.72, -4.3, 17.69], [0.0, -2.15, 19.74], [-3.72, -2.15, 19.74], [-1.91, -3.25, 21.73], [0.07, -12.85, 21.82], [-3.73, -4.3, 23.12], [3.73, -10.74, 22.86], [-0.07, -2.19, 24.02], [1.98, -11.74, 24.21], [-1.68, -3.11, 26.0], [1.67, -9.78, 7.01], [0.05, -10.71, 8.97], [1.74, -7.59, 8.78], [3.72, -8.59, 9.91], [-0.02, -8.6, 10.14], [1.9, -9.65, 11.28], [3.66, -6.49, 11.2], [1.86, -7.52, 13.25], [0.0, -10.75, 13.25], [0.0, -8.6, 15.31], [3.72, -8.6, 15.31], [-1.86, -9.67, 16.5], [1.86, -9.67, 16.5], [1.86, -7.52, 17.69], [0.0, -10.75, 17.69], [3.72, -8.6, 19.74], [0.0, -8.6, 19.74], [1.81, -9.7, 21.72], [-1.79, -9.63, 21.82], [-0.01, -10.75, 23.11], [1.87, -7.51, 22.85], [3.64, -8.64, 24.02], [0.13, -8.53, 24.21], [2.04, -9.57, 25.97], [0.19, -12.75, 40.7], [-2.6, -4.68, 41.01], [2.99, -11.16, 40.99], [0.17, -3.08, 40.99], [-3.54, -6.29, 37.97], [-0.77, -1.5, 38.09], [-0.77, -4.63, 38.09], [-3.48, -3.07, 38.08], [-1.67, -3.06, 35.26], [1.12, -11.12, 35.26], [-4.46, -4.68, 35.26], [3.91, -9.51, 35.26], [0.18, -12.72, 32.53], [-2.58, -4.62, 32.36], [3.0, -11.16, 32.41], [0.13, -3.05, 32.36], [-3.55, -6.27, 29.75], [-0.75, -1.41, 29.51], [-0.74, -4.69, 29.57], [-3.57, -3.03, 29.52], [0.19, -6.3, 40.7], [2.98, -7.9, 41.01], [-2.59, -7.93, 40.99], [0.17, -9.52, 40.99], [2.05, -9.52, 37.97], [-0.77, -7.95, 38.09], [-0.77, -11.08, 38.09], [2.1, -6.29, 38.08], [-1.67, -9.51, 35.26], [1.12, -4.68, 35.26], [1.12, -7.9, 35.26], [-1.67, -6.29, 35.26], [0.18, -6.27, 32.54], [3.0, -7.84, 32.41], [-2.59, -7.92, 32.39], [0.13, -9.5, 32.41], [2.04, -9.49, 29.86], [-0.76, -7.91, 29.56], [-0.73, -11.15, 29.4], [2.07, -6.28, 29.55]], "largest_force_eV_per_A": 0.024}, "notes_on_the_results": {"warnings": ["Alone, the slab of RbLaO₂ has states deep in its gap, as a face that isn't fully reconstructed does. Its bare levels, the dipole and the work may therefore be far from a real surface's, and so may the line-up where the crystals hardly bond."]}, "run_times": ["structure search with the learned potential PET-MAD and D3 (112 atoms): 104 s on 16 vCPUs (Intel Xeon).", "r²SCAN+rVV10 potentials and edges of a bulk crystal in our DFT code (4 atoms): 8 s on 16 vCPUs (AMD EPYC).", "HSE06 band edges of a bulk crystal in our DFT code (4 atoms): 8 s on 16 vCPUs (AMD EPYC).", "r²SCAN+rVV10 relaxation of a slab in our DFT code, 3 runs (40 to 112 atoms): 37 to 798 s each on 16 vCPUs (AMD EPYC, Intel Xeon).", "r²SCAN+rVV10 single point of a slab in our DFT code (112 atoms): 270 s on 60 vCPUs (AMD EPYC).", "r²SCAN+rVV10 single point of a slab in our DFT code, 2 runs (40 to 72 atoms): 93 to 206 s each on 16 vCPUs (AMD EPYC, Intel Xeon)."]}